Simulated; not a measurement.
{"formula": "FrAl(SO4)2", "space_group": "P-3", "property": "effective masses", "method": {"name": "r²SCAN without spin–orbit coupling or phonons, as the bare bands' conductivity masses, averaged over each edge's carriers at 300 K", "program": "The DFT code and BoltzTraP2 26.3.1"}, "notes": ["A carrier's mass is the harmonic mean over directions.", "The distance to the next band is the least at one k-point, among the states within 0.1 eV of the edge.", "Spin–orbit coupling on its heavy atoms can change the masses markedly.", "The remaining notes are on the crystal's structure and ground state.", "Nearly all the compounds of Fr from which the hull is built are copies of like elements' compounds, so a missing competing phase is likelier than usual.", "The gap in r²SCAN is typically 20 to 30% too narrow, by our tests."], "caution": "Some of these results are doubtful; see the notes after them.", "structure": {"cell": {"a": 4.796, "c": 9.085}, "sites": [["Fr", "1a", 0, 0, 0], ["Al", "1b", 0, 0, 0.5], ["S", "2d", "1/3", "2/3", 0.3241], ["O", "2d", "1/3", "2/3", 0.1642], ["O", "6g", 0.0764, 0.35, 0.3784]], "relaxed_in": "r²SCAN", "starting_structure": "a guess, made by putting other elements into another crystal's structure, with its cell estimated from like compounds, by learned potentials and a fit to DFT's volumes"}, "values": {"electron_mass_mₑ": 0.51, "electron_masses_by_direction_mₑ": {"in the ab plane": 0.47, "along c": 0.58}, "electron_density_of_states_mass_mₑ": 0.5, "effective_density_of_conduction_states_at_300_K_per_cm3": 8.9e+18, "conduction_bottom_at": "Γ", "distance_to_the_next_conduction_band_eV": 1.73, "hole_mass_mₑ": 5.4, "hole_masses_by_direction_mₑ": {"in the ab plane": 6.8, "along c": 3.9}, "hole_density_of_states_mass_mₑ": 8.2, "effective_density_of_valence_states_at_300_K_per_cm3": 5.9e+20, "valence_top_at": "A", "distance_to_the_next_valence_band_eV": 0.0}, "ground_state": {"method": "r²SCAN", "program": "dft", "energy_above_hull_meV_per_atom": 0, "magnetic_order": "none"}, "notes_on_the_results": {"notes": ["Two bands meet at the valence top, to within 5 meV."], "on_the_method": {"known_error": "We have no test on bands as narrow as its holes', whose masses depend strongly on the functional, and whose real carriers often hop as small polarons, while in our tests the electrons' masses of 12 semiconductors were 8% off HSE06's."}}, "run_times": {"this_property": ["r²SCAN single point with band energies, 2 runs (12 atoms, 75 k-points): 7 s (bands at 68 k-points) and 19 s (bands at 46 k-points) on 4 vCPUs.", "r²SCAN single point with band energies, 3 runs (12 atoms, 75 k-points): from 5 s (bands at 202 k-points) to 13 s (bands at 320 k-points) on 16 vCPUs, summing to 25 s.", "BoltzTraP2, band interpolation and Boltzmann transport (12 atoms, 5 bands, 276 irreducible k-points): 10 s on 4 vCPUs (AMD EPYC).", "Together these used 9.1 vCPU-minutes."]}}